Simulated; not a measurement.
{"formula": "MnSb4", "space_group": "C2/m", "property": "plasma frequency and Fermi velocity", "method": {"name": "r²SCAN+rVV10", "program": "The DFT code and BoltzTraP2 26.3.1", "known_error": "In our tests on 28 metals, its plasma frequencies missed the measured ones by 13% in the median and were mostly too high, most of all in the magnets Fe and FeSn, at 1.7 and 2.6 times the measured."}, "notes": ["BoltzTraP2 interpolated the bands from 557 irreducible k-points. The sums over the Fermi surface are at 300 K, without spin–orbit coupling. The plasma frequency is Drude's, unscreened. All electrons are taken to have one mean free path λ, which isn't calculated. Correlations that make electrons heavier are left out.", "These are the figures of the magnetic order that is given, and can change much with that order.", "The remaining notes are on the crystal's structure and ground state.", "r²SCAN+rVV10 can give a metal moments that are too large, or that the real one lacks, and can choose the wrong order."], "values": {"plasma_frequency_eV": 3.04, "rms_fermi_velocity_1e5_m_per_s": 5.06, "resistivity_times_mean_free_path_1e-16_ohm_m2": 28.2, "lowest_plasma_frequency_eV": 2.58, "highest_plasma_frequency_eV": 3.34, "resistivity_times_mean_free_path_along_best_axis_1e-16_ohm_m2": 22.8, "resistivity_times_mean_free_path_along_worst_axis_1e-16_ohm_m2": 37.7}, "structure": {"cell": {"a": 12.23, "b": 4.232, "c": 5.786, "beta": 107.82}, "sites": [["Mn", "2a", 0, 0, 0], ["Sb", "4i", 0.2209, 0, 0.3187], ["Sb", "4i", 0.4412, 0, 0.2385]], "relaxed_in": "r²SCAN+rVV10", "starting_structure": "a guess, made by putting other elements into another crystal's structure, and relaxing or resizing it with learned potentials"}, "ground_state": {"method": "r²SCAN+rVV10", "program": "dft", "energy_above_hull_meV_per_atom": 94, "magnetic_order": "antiferromagnetic"}, "notes_on_the_results": {"notes": ["The plasma frequency is 3.34 eV along b, 3.14 at 15° from the normal to the ab plane and 2.58 at 15° from a, with a root mean square of 3.04. On their own k-mesh, these sums have 0.39 states per eV and atom at the Fermi level.", "The resistivity times λ is 22.8 × 10⁻¹⁶ Ω m² along b, 27.7 at 19° from the normal to the ab plane and 37.7 at 19° from a, with a harmonic mean of 28.2."]}, "run_times": {"this_property": ["r²SCAN+rVV10 single point with band energies, 5 runs (10 atoms, 384 k-points, spin-polarised): from 31 s (bands at 86 k-points) to 53 s (bands at 557 k-points) on 16 vCPUs (AMD EPYC), summing to 3.6 min.", "BoltzTraP2, band interpolation and Boltzmann transport, 3 runs (10 atoms, 8 bands): from 4 s (86 irreducible k-points) to 7 s (557 irreducible k-points) on 4 vCPUs (AMD EPYC), summing to 16 s.", "Together these used 59 vCPU-minutes."]}}